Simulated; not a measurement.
{"material": "perovskite PrScO₃, stress-free", "wanted": "its energy against competing phases", "series": ["perovskite AScO₃, stress-free: A changes", "perovskite PrMO₃, stress-free: M changes"], "method": "Plane-wave PAW DFT in VASP 6.6.1 (a patched build, r10), at 0 K and without spin, in a neutral periodic cell, Pr₄Sc₄O₁₂. It has a cutoff of 600 eV, mostly the GW potentials, a correction for Pulay stress, and 16 k-points, moved a quarter of a step off Γ. The 4f shell of Pr is held in the core. The learned potential PET-MAD searched for distortions from 34 shaken starts, and PBEsol relaxed its lowest minimum. Each functional relaxed the atoms and the lattice itself, and went on downhill wherever a vibration at Γ was unstable, alone or with a strain, whose stiffness was taken from the learned potential. So only distortions with this cell's period were tried. Each other phase has its own search and relaxations, in a cell and on a k-mesh of its own. The ilmenite-type and 4H hexagonal cells had no test of their vibrations in DFT. HSE06's energies are for the r²SCAN+rVV10 structures, as PBEsol's on a fine k-mesh plus the hybrid's change from it on a coarse one.", "definitions": "A formula unit is that of the undoped host, PrScO₃, with its share of any added or missing atoms. Energies have no zero-point or thermal part, and no surfaces. A cell's framework is the bonds of the cations on Sc's sites, up to 1.3 times each one's mean length. The cell counts as its phase while it keeps most of the ideal framework's bonds, gains few others, and keeps roughly its shape, so it may be tilted, distorted, or rebuilt around a dopant. Coordinations are Hoppe's effective ones.", "known_errors": ["These energies have no check against measurements for such oxides.", "In four cases, finer k-meshes moved these energies by up to 1.5 meV per formula unit (6% of that difference), and HSE06's by up to 4 meV (1% of that one).", "The learned potential slightly favours polar forms. Of the first 135 cells that were searched again from another seed, two ended lower, by 1 and 4 meV per formula unit. "], "the ilmenite-type phase's energy over the perovskite one's, in meV per formula unit": {"r²SCAN+rVV10": 728.7, "PBEsol": 636.0, "LDA": 712.4, "methods_agree_on_the_sign": "yes"}, "the 4H hexagonal phase's energy over the perovskite one's, in meV per formula unit": {"r²SCAN+rVV10": 679.3, "PBEsol": 600.4, "LDA": 669.8, "HSE06": 575.8, "methods_agree_on_the_sign": "yes"}, "each_phase_in_r²SCAN+rVV10": {"perovskite": {"space_group": "Pnma", "a_b_c_A": [4.029, 4.029, 4.013], "volume_per_formula_unit_A3": 65.1, "mean_bond_A_and_coordination": {"Pr": [2.489, 6.6], "Sc": [2.098, 6.0]}, "framework's_bonds": {"ideal": 24, "lost": 0, "new": 0}, "largest_shift_from_an_ideal_site_A": 0.61, "HSE06_gap_eV": 6.09}, "ilmenite-type": {"space_group": "R-3", "a_b_c_A": [5.661, 5.661, 15.154], "volume_per_formula_unit_A3": 70.1, "mean_bond_A_and_coordination": {"Pr": [2.394, 5.7], "Sc": [2.13, 5.9]}, "framework's_bonds": {"ideal": 12, "lost": 0, "new": 0}, "largest_shift_from_an_ideal_site_A": 0.11, "HSE06_gap_eV": 5.45}, "4H hexagonal": {"space_group": "P31c", "a_b_c_A": [5.711, 5.711, 9.933], "volume_per_formula_unit_A3": 70.14, "mean_bond_A_and_coordination": {"Pr": [2.432, 5.7], "Sc": [2.097, 5.8]}, "framework's_bonds": {"ideal": 24, "lost": 0, "new": 0}, "largest_shift_from_an_ideal_site_A": 0.9, "HSE06_gap_eV": 5.54}}, "run_times": ["a search with the learned potential PET-MAD, 3 runs (10 to 20 atoms): 26 to 90 s each on 16 vCPUs (AMD EPYC).", "PBEsol relaxation in VASP, 6 runs (10 to 20 atoms): 32 to 283 s each on 16 vCPUs (AMD EPYC, Intel Xeon).", "PBEsol forces on displaced atoms in VASP, 2 runs (20 atoms): 785 to 826 s each on 16 vCPUs (AMD EPYC).", "r²SCAN+rVV10 relaxation in VASP, 3 runs (10 to 20 atoms): 216 to 866 s each on 16 vCPUs (AMD EPYC).", "PBEsol permittivity and Born charges by perturbation theory in VASP, 2 runs (20 atoms): 969 to 1,025 s each on 16 vCPUs (AMD EPYC).", "r²SCAN+rVV10 forces on displaced atoms in VASP, 2 runs (20 atoms): 575 to 748 s each on 16 vCPUs (AMD EPYC).", "r²SCAN+rVV10 relaxation under constant forces in VASP (20 atoms): 849 s on 16 vCPUs (AMD EPYC).", "r²SCAN+rVV10 levels on a fine mesh in VASP (20 atoms): 344 s on 16 vCPUs (AMD EPYC).", "PBEsol relaxation under constant forces in VASP (20 atoms): 153 s on 16 vCPUs (AMD EPYC).", "PBEsol levels on a fine mesh in VASP, 4 runs (10 to 20 atoms): 64 to 238 s each on 16 vCPUs (AMD EPYC).", "LDA relaxation in VASP, 3 runs (10 to 20 atoms): 31 to 290 s each on 16 vCPUs (AMD EPYC).", "LDA forces on displaced atoms in VASP (20 atoms): 513 s on 16 vCPUs (AMD EPYC).", "LDA permittivity and Born charges by perturbation theory in VASP (20 atoms): 973 s on 16 vCPUs (AMD EPYC).", "LDA relaxation under constant forces in VASP (20 atoms): 139 s on 16 vCPUs (AMD EPYC).", "LDA levels on a fine mesh in VASP (20 atoms): 189 s on 16 vCPUs (AMD EPYC).", "HSE06 single point in VASP, 3 runs (10 to 20 atoms): 279 to 677 s each on 32 vCPUs (AMD EPYC, Intel Xeon).", "dielectric-dependent hybrid single point in VASP (20 atoms): 366 s on 32 vCPUs (AMD EPYC).", "r²SCAN+rVV10 permittivity and Born charges in finite fields in VASP (20 atoms): 1,404 s on 32 vCPUs (AMD EPYC)."]}